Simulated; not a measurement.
{"subject": "Segregation of Pd to the Σ3 (111)[1-10] symmetric tilt boundary of Mo (bcc)", "series": ["Guests at the Σ3 (111)[1-10] symmetric tilt boundary of Mo (bcc), in which the guest changes", "Pd at the grain boundaries of Mo (bcc), in which the boundary changes", "Pd at the Σ3 (111)[1-10] symmetric tilt boundary of bcc metals, in which the host changes"], "method": "Plane-wave PAW r²SCAN, at a cutoff of 450 eV, with no spin–orbit coupling, zero-point energy or entropy. The periodic cell has 120 sites and one guest for every 0.69 nm² of the boundary, 8.9 Å from its images. Its size is fixed, and its second boundary, whose atoms are held, is 13.9 Å away. The learned potential PET-MAD proposed forms at the boundary from 24 starts. r²SCAN relaxed 6 of those forms, mostly the likeliest to be lowest. The perfect crystal, in a cell of 128 sites, was searched likewise. The starts had the guest both on sites and in holes, and an atom that it replaces goes to the perfect crystal. The boundary has more symmetry than the whole cell, so some of the forms that were relaxed may be near copies. Only the lowest of any that match is listed. A guest beside a vacancy wasn't tried, and a large one may lie lower there. Relaxations ran to 0.015 eV/Å, looser than the program's default, on 6 k-points with a Gaussian smearing of 0.25 eV. Each energy is a single point on 30 k-points, at a smearing of 0.15 eV, with a search for lower electronic states, extrapolated to no smearing. In those the program solves a few k-points and interpolates to the rest, which isn't its default, and the search's trials take a coarser mesh. The other cells' meshes are about as dense. The other methods are such single points on r²SCAN's lowest structures, scaled to their own volume of Mo: PBEsol (360 eV, lengths × 0.9932) and RPBE (360 eV, lengths × 1.008). Neighbours are an element's atoms up to 1.25 times as far as its nearest. A segregation energy is a form's energy less that of the guest's lowest form in the perfect crystal, so a negative one means that the boundary binds it. Whether the guest would dissolve or precipitate isn't tested.", "known_errors": "In our tests on 14 cases in metals, twice the area moved the lowest segregation energy by 0.04 eV on average (6% of the mean size, and at most 0.20 eV), and the change in the work of separation by 0.05 eV on average (5% of the mean size, and at most 0.39 eV). Harder searches on other potentials found a form over 0.05 eV lower, in the bulk or at the boundary, in none of 40 random cases, and on the faces in 1 of 40.", "lab_check": "This sort missed its lab check, of segregation energies in metals. Differences between guests' enthalpies in one metal were off by 0.43 eV, or 139% of their measured size. The median of three of our higher-energy boundaries stood for a polycrystal. Ours is the lowest site's energy at 0 K, while a measurement is made hot, and averages over many sites.", "clean_boundary": {"method": "r²SCAN", "crystal": "bcc", "sigma": 3, "disorientation_deg": 60.0, "energy_J_m2": 2.026, "excess_volume_A": 0.26, "work_of_separation_J_m2": 4.41, "roomiest_hole_radius_A": 2.1, "roomiest_hole_radius_in_the_bulk_A": 1.76, "repeat_in_coincidence_cells": 1, "found_by": "A search of 2,861 trials on interatomic potentials, ranked by the learned PET-MAD, varied the grains' slide, the boundary's number of atoms and its repeat, at the crystal's composition. r²SCAN relaxed the lowest candidates, and this is the lowest of those that ended soundly, or the simplest that ties with it. Another form lies within 3% of its energy."}, "in_the_perfect_crystal": [{"form": "in place of Mo", "r²SCAN": {"site_without_the_guest": {"neighbours": "14 Mo at a mean 2.91 Å", "Voronoi_volume_A3": 15.6}, "guest_to_neighbours_A": {"Mo": [2.78, 2.78, 2.78, 2.78, 2.78, 2.78, 2.78, 2.78, 3.1, 3.1, 3.1, 3.1, 3.1, 3.11]}, "guest_Voronoi_volume_A3": 16.1, "largest_move_of_the_host_A": 0.05, "guest_Bader_charge_e": -0.88}}], "at_the_boundary": [{"form": "in place of Mo, on the plane (the roomiest site)", "r²SCAN": {"site_without_the_guest": {"neighbours": "14 Mo at a mean 3.00 Å", "Voronoi_volume_A3": 18.1}, "guest_to_neighbours_A": {"Mo": [2.8, 2.81, 2.86, 2.86, 2.86, 2.88, 2.96, 2.98, 3.1, 3.11, 3.18, 3.2, 3.25, 3.25]}, "guest_Voronoi_volume_A3": 18.3, "largest_move_of_the_host_A": 0.07, "guest_Bader_charge_e": -0.8, "segregation_energy_eV": -1.33}}, {"form": "in place of Mo, 1.2 Å from the plane (the tightest site)", "r²SCAN": {"site_without_the_guest": {"neighbours": "10 Mo at a mean 2.77 Å", "Voronoi_volume_A3": 15.4}, "guest_to_neighbours_A": {"Mo": [2.49, 2.54, 2.65, 2.66, 2.67, 2.85, 2.91, 2.92, 2.94, 2.94, 3.01]}, "guest_Voronoi_volume_A3": 15.4, "largest_move_of_the_host_A": 0.12, "guest_Bader_charge_e": -1.1, "segregation_energy_eV": -1.15}}, {"form": "in place of Mo, 1.9 Å from the plane", "r²SCAN": {"site_without_the_guest": {"neighbours": "13 Mo at a mean 2.93 Å", "Voronoi_volume_A3": 17.0}, "guest_off_that_site_A": 0.41, "guest_to_neighbours_A": {"Mo": [2.62, 2.64, 2.66, 2.89, 2.9, 2.91, 2.93, 2.96, 3.01, 3.16]}, "guest_Voronoi_volume_A3": 17.5, "largest_move_of_the_host_A": 0.1, "guest_Bader_charge_e": -0.71, "segregation_energy_eV": -0.66}}, {"form": "interstitial, on the plane", "r²SCAN": {"nearest_site_of_the_clean_cell_A": 1.92, "guest_to_neighbours_A": {"Mo": [2.37, 2.37, 2.69, 2.69, 2.69, 2.82, 2.82, 2.85, 2.87, 2.92, 2.92]}, "guest_Voronoi_volume_A3": 14.3, "largest_move_of_the_host_A": 0.45, "guest_Bader_charge_e": -1.03, "segregation_energy_eV": -0.18}}], "lowest_form": {"segregation_energy_eV": {"r²SCAN": -1.33, "PBEsol": -1.2, "RPBE": -1.22}, "agreement": "The methods agree on the sign. In r²SCAN, PBEsol and RPBE the boundary binds the guest. They span 0.13 eV, or 10% of the largest."}, "cohesion": {"method": "The cell is parted at the weakest cut that was found for the clean boundary (others may be as weak) by 13 Å of vacuum, with a dipole correction, and relaxed. The change in the work of separation is the guest's energy on the faces less that in its lowest form at the boundary (Rice and Wang's measure), so a positive one strengthens it and a negative one embrittles it. This is ideal brittle parting, with no plasticity, and it matters only as far as the guest gathers there. r²SCAN relaxed 3 of the potential's forms on the faces.", "lab_check": "This sort passed its lab check, of the sign of a guest's effect on cohesion in metals. Most of those measurements are loose, and the size of the change is unchecked.", "with_the_guest_in_its_lowest_form_on_or_just_under_either_face": {"form": "added, 1.0 Å beyond the outermost plane of a face", "r²SCAN": {"guest_to_neighbours_A": {"Mo": [2.59, 2.79, 2.79, 2.79, 3.08, 3.08, 3.09]}, "largest_move_of_the_host_A": 0.14, "guest_Bader_charge_e": -0.7, "change_in_work_function_eV": 0.15, "segregation_energy_eV": -1.7}, "change_in_work_of_separation_eV_per_guest": {"r²SCAN": -0.36, "PBEsol": -0.36, "RPBE": -0.51}, "at_this_coverage": {"r²SCAN": {"J_m2": -0.08, "percent_of_the_clean_work": -1.9}}, "agreement": "The methods agree on the sign. In r²SCAN, PBEsol and RPBE it lowers the work of separation of the boundary. They span 0.15 eV, or 29% of the largest."}, "with_the_guest_left_where_that_cut_finds_it": {"form": "in place of Mo, in the outermost plane of a face", "r²SCAN": {"site_without_the_guest": {"neighbours": "7 Mo at a mean 2.75 Å"}, "guest_to_neighbours_A": {"Mo": [2.6, 2.77, 2.77, 2.77, 3.01, 3.02, 3.02]}, "largest_move_of_the_host_A": 0.1, "guest_Bader_charge_e": -0.69, "change_in_work_function_eV": 0.06, "segregation_energy_eV": -1.58}, "change_in_work_of_separation_eV_per_guest": {"r²SCAN": -0.25, "PBEsol": -0.3, "RPBE": -0.39}, "at_this_coverage": {"r²SCAN": {"J_m2": -0.06, "percent_of_the_clean_work": -1.3}}, "agreement": "The methods agree on the sign. In r²SCAN, PBEsol and RPBE it lowers the work of this parting, which isn't the easiest. They span 0.14 eV, or 36% of the largest."}}, "structure": {"about": "The lowest form at the boundary, relaxed in r²SCAN, in Å, from the guest outwards. The boundary is normal to z.", "cell": [[8.912, 0.0, 0.0], [4.456, 7.718, 0.0], [0.0, 0.0, 27.811]], "atoms": "Pd 0.00 0.00 0.00; Mo -0.05 -2.51 -1.25; Mo -2.21 1.19 1.25; Mo -0.06 0.11 -2.85; Mo 0.04 -0.12 2.86; Mo 2.29 1.19 1.23; Mo 2.20 1.40 -1.23; Mo -2.31 1.40 -1.21; Mo 0.04 -2.72 1.21; Mo 0.04 2.45 1.90; Mo 2.16 -1.18 -1.90; Mo -2.26 -1.18 -1.89; Mo -2.18 -1.39 1.89; Mo 2.26 -1.39 1.88; Mo -0.05 2.66 -1.88; Mo 2.23 3.85 0.01; Mo 4.45 0.00 -0.01; Mo -0.05 -2.48 -3.79; Mo -2.19 1.17 3.79; Mo 2.28 1.17 3.79; Mo 2.18 1.39 -3.79; Mo -2.29 1.39 -3.78; Mo 0.04 -2.69 3.78; Mo -2.18 3.75 2.86; Mo 2.19 -3.75 -2.85; Mo 2.26 3.75 2.86; Mo -2.30 -3.75 -2.85; Mo 4.40 0.10 -2.85; Mo -4.42 -0.13 2.85; Mo 0.04 2.44 4.67; Mo 2.16 -1.17 -4.67; Mo -4.51 -2.47 -1.21; Mo -4.41 -2.70 1.21; Mo -2.28 -1.17 -4.67; Mo -2.18 -1.41 4.67; Mo 2.27 -1.40 4.67; Mo -0.06 2.67 -4.67; Mo 4.49 2.47 1.92; Mo 4.41 2.67 -1.92; Mo -0.06 0.11 -5.59; Mo 0.04 -0.12 5.59; Mo -4.51 -2.47 -3.77; Mo -4.42 -2.69 3.77; Mo 4.50 2.45 4.68; Mo -0.06 -2.46 -6.50; Mo 4.40 2.68 -4.67; Mo -2.19 1.16 6.50; Mo 2.28 1.16 6.50; Mo 2.17 1.40 -6.50; Mo -2.29 1.40 -6.50; Mo 0.04 -2.70 6.50; Mo 2.18 -3.74 -5.58; Mo -2.18 3.74 5.58; Mo 2.27 3.74 5.58; Mo -2.29 -3.74 -5.58; Mo 4.40 0.11 -5.58; Mo -4.41 -0.13 5.58; Mo 6.67 3.85 0.00; Mo 0.05 2.44 7.41; Mo 2.17 -1.17 -7.41; Mo -2.28 -1.17 -7.41; Mo -2.18 -1.41 7.41; Mo 2.27 -1.41 7.41; Mo -0.06 2.68 -7.41; Mo -4.51 -2.46 -6.49; Mo -4.41 -2.70 6.49; Mo -0.06 0.12 -8.32; Mo 0.05 -0.13 8.32; Mo 4.50 2.45 7.41; Mo 4.40 2.69 -7.41; Mo -2.18 3.73 8.33; Mo 2.17 -3.74 -8.33; Mo 2.27 3.73 8.33; Mo -2.29 -3.74 -8.33; Mo 4.40 0.12 -8.33; Mo -4.41 -0.13 8.33; Mo -0.06 -2.45 -9.23; Mo -2.18 1.15 9.23; Mo 2.28 1.15 9.23; Mo 2.17 1.41 -9.23; Mo -2.29 1.41 -9.23; Mo 0.05 -2.71 9.23; Mo 0.05 2.44 10.12; Mo 2.17 -1.17 -10.12; Mo -2.29 -1.17 -10.12; Mo -2.18 -1.41 10.12; Mo 2.27 -1.41 10.12; Mo -0.06 2.69 -10.12; Mo -4.52 -2.45 -9.23; Mo -4.41 -2.71 9.23; Mo -0.06 0.13 -11.05; Mo 0.05 -0.14 11.05; Mo 4.50 2.44 10.12; Mo 4.40 2.69 -10.12; Mo -2.18 3.72 11.05; Mo 2.17 -3.73 -11.05; Mo 2.28 3.72 11.05; Mo -2.29 -3.73 -11.05; Mo 4.39 0.12 -11.05; Mo -4.41 -0.14 11.05; Mo -0.06 -2.45 -11.99; Mo -2.18 1.16 12.00; Mo 2.27 1.16 12.00; Mo 2.17 1.41 -11.99; Mo -2.29 1.41 -11.99; Mo 0.05 -2.70 12.00; Mo 0.05 2.44 12.69; Mo 2.17 -1.16 -12.69; Mo -2.29 -1.16 -12.69; Mo -2.18 -1.42 12.69; Mo 2.28 -1.42 12.69; Mo -0.06 2.70 -12.69; Mo -4.51 -2.45 -11.99; Mo -4.41 -2.70 12.00; Mo 4.51 2.44 12.69; Mo 4.39 2.70 -12.69; Mo -0.01 0.00 -13.90; Mo 2.22 3.86 -13.90; Mo 4.45 0.00 -13.90; Mo 6.68 3.86 -13.90"}, "run_times": ["relaxations with the learned potential PET-MAD, which propose the guest's sites, 3 runs (120 to 128 atoms): 99 to 129 s each on 16 vCPUs (AMD EPYC).", "r²SCAN relaxation, 12 runs (120 to 129 atoms): 177 to 818 s each on 8 vCPUs (AMD EPYC, Intel Xeon).", "r²SCAN single point, with a search for lower electronic states, in the DFT code, 8 runs (120 to 128 atoms): 340 to 1,645 s each on 16 vCPUs (AMD EPYC, AMD EPYC 9755, Intel Xeon).", "PBEsol stresses of the perfect crystal, for its lattice, in the DFT code (1 atoms): 5 s on 16 vCPUs (AMD EPYC).", "PBEsol single point, with a search for lower electronic states, in the DFT code (128 atoms): 266 s on 16 vCPUs (Intel Xeon).", "PBEsol single point, with a search for lower electronic states, in the DFT code, 2 runs (120 to 128 atoms): 25 s each on one H200.", "RPBE stresses of the perfect crystal, for its lattice, in the DFT code (1 atoms): 4 s on 16 vCPUs (AMD EPYC).", "RPBE single point, with a search for lower electronic states, in the DFT code (128 atoms): 172 s on 16 vCPUs (AMD EPYC).", "RPBE single point, with a search for lower electronic states, in the DFT code, 3 runs (120 to 128 atoms): 15 to 25 s each on one H200.", "r²SCAN single point, with a search for lower electronic states, in the DFT code, 2 runs (120 atoms): 47 to 62 s each on one H200.", "PBEsol single point, with a search for lower electronic states, in the DFT code, 4 runs (120 to 121 atoms): 28 to 36 s each on one H100.", "RPBE single point, with a search for lower electronic states, in the DFT code, 3 runs (120 to 121 atoms): 31 to 36 s each on one H100.", "r²SCAN relaxation, in which at least one calculation stopped for want of memory, 5 runs: 527 to 2,551 s each on 8 vCPUs (AMD EPYC, Intel Xeon).", "r²SCAN relaxation (120 atoms): 19 s on one H200.", "r²SCAN relaxation, 4 runs (120 to 121 atoms): 17 to 29 s each on one H100.", "r²SCAN single point, with a search for lower electronic states, in the DFT code, 2 runs (120 to 121 atoms): 80 to 103 s each on one H100."]}